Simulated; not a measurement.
{"step": "CH3NH* → CH3N* + H*", "face": "ε-TaN(10-11)", "method": "r²SCAN+rVV10 single points in two plane-wave PAW programs, our DFT code and VASP 6.6.1 (at 600 eV, mostly on its GW or hard potentials, with real-space projectors and from a rough start in RPBE), on a saddle and the minima on its two sides, as rev-vdW-DF2 made them from a learned potential's path. They share the slab of 96 atoms, the k-mesh and the smearing. Both values are without spin, so that they can be compared. rev-vdW-DF2 found no moment at the saddle, though r²SCAN may have a lower, magnetic state. The minima needn't be the lowest states of the reactants and products, and a star marks what is adsorbed. This tests the programs, and says nothing of the functional's own error.", "bonded": {"before": "N to 2 Ta", "top": "N to 2 Ta; H to 2 Ta", "after": "N to 2 Ta; H to 3 Ta"}, "top_above_the_minimum_before_it_eV": {"our DFT code": 0.722, "VASP": 0.72, "difference": "0.002 eV, 0.3% of their mean size"}, "top_above_the_minimum_after_it_eV": {"our DFT code": 0.772, "VASP": 0.767, "difference": "0.005 eV, 0.6% of their mean size"}, "run_times": ["r²SCAN+rVV10 single point on a slab in our DFT code, with a search for lower electronic states, 3 runs (102 atoms): 296 to 1,597 s each on 16 vCPUs (AMD EPYC, Intel Xeon)."]}